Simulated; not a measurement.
{"subject": "Diffusion of Ru's own atoms along the coincidence interface of Ru(0001) with N-terminated wurtzite AlN(000-1)", "series": ["Solutes and the host's own atoms diffusing along the coincidence interface of Ru(0001) with N-terminated wurtzite AlN(000-1), in which the moving element changes", "Diffusion of the host's own atoms along interfaces of Ru (hcp), in which the liner or cap changes"], "method": "Plane-wave PAW r²SCAN, at a cutoff of 510 eV, with no spin–orbit coupling, zero-point energy, tunnelling or entropy. The periodic cell has 156 sites and one defect, 9.4 Å from its images. Its size is fixed, as are the atoms at its second interface, 15.0 Å away through the Ru and 10.3 Å on the other side. The perfect crystal's cell has 96 sites, and meshes that are about as dense. A learned potential proposed the defect's forms and the hops between them, some of several atoms at once, from 4.5 Å into the Ru, where heights are negative, to 1.0 Å beyond the interface. An optimiser of ours then relaxed on r²SCAN's forces the forms that might be lowest, and the forms and saddles of the lowest routes, aiming at 0.03 eV/Å, on 6 k-points and with a Gaussian smearing of 0.25 eV. Those runs had no spin. Each relaxed hop was traced from end to end, in steps that move no atom by more than about 1 Å, so a short one may have no points but its ends and its top. No frequencies were calculated. Each energy is a single point on 31 k-points, with a search for lower electronic states, extrapolated from a smearing of 0.15 eV. There the program solves a few k-points and interpolates to the rest, and the search's trials take a coarser mesh. The other methods are such single points on r²SCAN's deciding structures, on 31 k-points, scaled to their own volume of Ru: PBEsol (480 eV, lengths × 0.9954) and RPBE (480 eV, lengths × 1.0116). Lengths, charges and moments are r²SCAN's. A route is a chain of hops that carries the defect on without end, at least partly along the named direction, and its migration barrier is its highest point over that defect's lowest form. An activation energy adds the cost of forming that defect, with the host's atoms taken from or given to the perfect crystal.", "known_errors": "In random cases without a gap, a second search, twice as hard and on another potential, changed the easiest direction's value by 0.03 eV on average (2% of the mean value), and by over 0.1 eV in 4 of 32, and the other direction's by 0.02 eV on average (1% of the mean value), and by over 0.1 eV in 3 of 32. In tests, mostly of metals' grain boundaries, a new search in a cell of about twice the area changed the easiest direction's value by 0.15 eV on average (8% of the mean value), and by over 0.1 eV in 7 of 12, and the other direction's by 0.13 eV on average (6% of the mean value), and by over 0.1 eV in 3 of 11. One ordered boundary or interface at 0 K isn't a real one, which is more disordered and has many routes.", "lab_check": "This sort missed its lab check, of activation energies along wires' interfaces. Differences between liners or caps were off by 0.39 eV, or 128% of their measured size. Real liners and caps are often amorphous, and ours are crystals.", "clean_interface": {"method": "r²SCAN", "surface_cells_of_wire_and_partner": [4, 3], "angle_between_their_shortest_lattice_vectors_deg": 30.0, "wire_strain_percent": 0, "partner_principal_strains_percent": [0.5, 0.5], "wire_thickness_A": 15.0, "partner_thickness_A": 10.3, "wire_atoms_in_a_full_layer": 12, "wire_atoms_added_at_the_interface": 0, "wires_outer_layers": [{"atoms": 12, "spacing_from_the_partners_first_layer_A": 2.09}], "pairs_across_the_interface": {"Ru-Al": {"shortest_A": 2.83, "within_3.2_A": {"pairs_per_nm2": 11.8, "mean_A": 2.83}}, "Ru-N": {"shortest_A": 2.2, "within_2.6_A": {"pairs_per_nm2": 11.8, "mean_A": 2.2}}}, "work_of_separation_J_m2": 3.52, "work_of_parting_one_layer_within_the_wire_J_m2": 5.36, "found_by": "learned potentials' searches over translations and the number of the wire's atoms, with the lowest forms relaxed in r²SCAN. The orientation and termination were chosen, and the interface was kept sharp."}, "doubts": ["Some of these results are doubtful; see the notes after them."], "in_the_perfect_crystal": [{"defect": "the Ru vacancy", "searched": {"PET-MAD": {"starts": 5, "forms": 1, "paths": 2}, "r²SCAN": {"forms": 1, "paths": 1}}, "forms": [{"form": "A", "emptiest_Ru_site_before_it_was_emptied": {"neighbours_A": {"Ru": [2.64, 2.64, 2.64, 2.64, 2.64, 2.64, 2.7, 2.7, 2.7, 2.7, 2.7, 2.7]}, "next_atom_beyond_those_A": 3.78, "Voronoi_volume_A3": 13.5}, "nearest_atom_to_that_site_now_A": 2.61, "over_the_lowest_form_eV": {"r²SCAN": 0.0}}], "formation_energy_eV": {"r²SCAN": 2.89, "PBEsol": 3.11, "RPBE": 2.72}, "main_hops": [{"hop": 1, "between_forms": ["A", "A"], "atoms_that_move_A": [["Ru", 2.68]], "Ru_at_the_top": {"neighbours_A": {"Ru": [2.39, 2.44, 2.44, 2.55, 2.8, 2.81, 2.81, 2.81]}, "next_atom_beyond_those_A": 3.48, "Voronoi_volume_A3": 16.7, "Bader_charge_e": 0.09}, "top_over_its_two_ends_eV": {"r²SCAN": [2.38, 2.38]}, "top_over_the_lowest_form_eV": {"r²SCAN": 2.38}}], "lowest_route_in_any_direction": {"hops_in_a_repeat": 1, "repeat_A": 2.7, "highest_hop": 1, "migration_barrier_eV": {"r²SCAN": 2.38, "PBEsol": 2.45, "RPBE": 2.19}}}, {"defect": "the Ru interstitial", "searched": {"PET-MAD": {"starts": 44, "forms": 4, "paths": 698}, "r²SCAN": {"forms": 3, "paths": 11, "further_tops_looked_at": 11}}, "forms": [{"form": "A", "Ru_atom_farthest_off_a_site": {"neighbours_A": {"Ru": [2.11, 2.21, 2.33, 2.38, 2.56, 2.64, 2.7, 2.8]}, "next_atom_beyond_those_A": 3.2, "Voronoi_volume_A3": 12.1, "from_the_nearest_Ru_site_A": 1.08, "Bader_charge_e": -0.03}, "host_atoms_well_off_their_sites": 2, "over_the_lowest_form_eV": {"r²SCAN": 0.0}}, {"form": "C", "Ru_atom_farthest_off_a_site": {"neighbours_A": {"Ru": [2.13, 2.13, 2.13]}, "next_atom_beyond_those_A": 2.67, "Voronoi_volume_A3": 11.5, "from_the_nearest_Ru_site_A": 1.56, "Bader_charge_e": 0.01}, "host_atoms_well_off_their_sites": 1, "over_the_lowest_form_eV": {"r²SCAN": 0.62}}], "formation_energy_eV": {"r²SCAN": 8.69, "PBEsol": 9.16, "RPBE": 8.12}, "main_hops": [{"hop": 1, "between_forms": ["A", "A"], "atoms_that_move_A": [["Ru", 0.69]], "Ru_at_the_top": {"neighbours_A": {"Ru": [2.11, 2.21, 2.33, 2.38, 2.56, 2.64, 2.7, 2.8]}, "next_atom_beyond_those_A": 3.2, "Voronoi_volume_A3": 12.1, "Bader_charge_e": -0.03}, "top": "Its higher end, as no barrier was found between the two.", "top_over_its_two_ends_eV": {"r²SCAN": [0.0, 0.0]}, "top_over_the_lowest_form_eV": {"r²SCAN": 0.0}}], "lowest_route_in_any_direction": {"hops_in_a_repeat": 6, "repeat_A": 12.79, "highest_hop": 1, "migration_barrier_eV": {"r²SCAN": 0.0, "PBEsol": 0.0, "RPBE": 0.0}}}], "at_the_interface": [{"defect": "the Ru vacancy", "searched": {"PET-MAD": {"starts": 20, "forms": 5, "paths": 18}, "r²SCAN": {"forms": 4, "paths": 2, "further_tops_looked_at": 1}}, "forms": [{"form": "A", "emptiest_Ru_site_before_it_was_emptied": {"height_A": -1.08, "neighbours_A": {"Ru": [2.55, 2.55, 2.55, 2.55, 2.55, 2.55, 2.86, 2.86, 2.86], "N": [2.8, 2.8, 2.8], "Al": [3.23, 3.23, 3.23]}, "next_atom_beyond_those_A": 3.7, "Voronoi_volume_A3": 13.7}, "nearest_atom_to_that_site_now_A": 2.44, "over_the_lowest_form_eV": {"r²SCAN": 0.0}}, {"form": "B", "emptiest_Ru_site_before_it_was_emptied": {"height_A": -1.03, "neighbours_A": {"N": [2.2], "Ru": [2.53, 2.55, 2.58, 2.65, 2.71, 2.71, 2.72, 2.72, 2.86], "Al": [2.83]}, "next_atom_beyond_those_A": 3.25, "Voronoi_volume_A3": 13.3}, "nearest_atom_to_that_site_now_A": 2.02, "over_the_lowest_form_eV": {"r²SCAN": 0.26}}, {"form": "C", "emptiest_Ru_site_before_it_was_emptied": {"height_A": -3.1, "neighbours_A": {"Ru": [2.53, 2.55, 2.62, 2.64, 2.64, 2.65, 2.67, 2.69, 2.69, 2.72, 2.72, 2.73]}, "next_atom_beyond_those_A": 3.62, "Voronoi_volume_A3": 13.2}, "nearest_atom_to_that_site_now_A": 2.36, "over_the_lowest_form_eV": {"r²SCAN": 1.94}}, {"form": "D", "emptiest_Ru_site_before_it_was_emptied": {"height_A": -3.08, "neighbours_A": {"Ru": [2.58, 2.58, 2.58, 2.65, 2.65, 2.65, 2.67, 2.67, 2.67, 2.73, 2.73, 2.73]}, "next_atom_beyond_those_A": 3.7, "Voronoi_volume_A3": 13.3}, "nearest_atom_to_that_site_now_A": 2.49, "over_the_lowest_form_eV": {"r²SCAN": 2.01}}], "formation_energy_eV": {"r²SCAN": 1.01, "PBEsol": 1.17, "RPBE": 0.88}, "main_hops": [{"hop": 1, "between_forms": ["A", "B"], "atoms_that_move_A": [["Ru", 1.91]], "Ru_at_the_top": {"height_A": -0.96, "neighbours_A": {"N": [2.06], "Ru": [2.39, 2.44]}, "next_atom_beyond_those_A": 2.74, "Voronoi_volume_A3": 16.5, "Bader_charge_e": 0.28, "moment_muB": 0.91}, "top_over_its_two_ends_eV": {"r²SCAN": [0.93, 0.66]}, "top_over_the_lowest_form_eV": {"r²SCAN": 0.93}}, {"hop": 2, "between_forms": ["B", "B"], "atoms_that_move_A": [["Ru", 2.8]], "Ru_at_the_top": {"height_A": -0.98, "neighbours_A": {"N": [2.12], "Ru": [2.39, 2.45, 2.69, 2.72, 2.73], "Al": [2.88]}, "next_atom_beyond_those_A": 3.18, "Voronoi_volume_A3": 16.1, "Bader_charge_e": 0.25, "moment_muB": 0.99}, "top_over_its_two_ends_eV": {"r²SCAN": [1.64, 1.64]}, "top_over_the_lowest_form_eV": {"r²SCAN": 1.9}}], "lowest_route_along_[2-1-10]": {"hops_in_a_repeat": 3, "repeat_A": {"[2-1-10]": 5.41, "[01-10]": 0.0}, "highest_hop": 2, "migration_barrier_eV": {"r²SCAN": 1.9, "PBEsol": 1.99, "RPBE": 1.82}}, "lowest_route_along_[01-10]": {"hops_in_a_repeat": 3, "repeat_A": {"[2-1-10]": 2.7, "[01-10]": 4.68}, "highest_hop": 2, "migration_barrier_eV": {"r²SCAN": 1.9, "PBEsol": 1.99, "RPBE": 1.82}}}, {"defect": "the Ru interstitial", "searched": {"PET-MAD": {"starts": 94, "forms": 13, "paths": 610}, "r²SCAN": {"forms": 5, "paths": 2, "further_tops_looked_at": 6}}, "forms": [{"form": "A", "Ru_atom_farthest_off_a_site": {"height_A": 0.09, "neighbours_A": {"N": [2.04, 2.16, 2.35], "Ru": [2.15, 2.28, 2.48], "Al": [2.44, 2.53]}, "next_atom_beyond_those_A": 2.76, "Voronoi_volume_A3": 10.7, "from_the_nearest_Ru_site_A": 1.62, "Bader_charge_e": 0.27}, "host_atoms_well_off_their_sites": 1, "over_the_lowest_form_eV": {"r²SCAN": 0.0}}, {"form": "B", "Ru_atom_farthest_off_a_site": {"height_A": -0.25, "neighbours_A": {"N": [1.92], "Ru": [2.18, 2.2, 2.24]}, "next_atom_beyond_those_A": 2.56, "Voronoi_volume_A3": 12.2, "from_the_nearest_Ru_site_A": 1.48, "Bader_charge_e": 0.21}, "host_atoms_well_off_their_sites": 1, "over_the_lowest_form_eV": {"r²SCAN": 0.16}}, {"form": "C", "Ru_atom_farthest_off_a_site": {"height_A": 0.17, "neighbours_A": {"N": [2.0, 2.18, 2.31], "Ru": [2.14, 2.27, 2.58], "Al": [2.42, 2.46]}, "next_atom_beyond_those_A": 2.77, "Voronoi_volume_A3": 10.5, "from_the_nearest_Ru_site_A": 1.67, "Bader_charge_e": 0.24}, "host_atoms_well_off_their_sites": 1, "over_the_lowest_form_eV": {"r²SCAN": 0.31}}, {"form": "D", "Ru_atom_farthest_off_a_site": {"height_A": -1.06, "neighbours_A": {"Ru": [2.24, 2.27, 2.29, 2.55, 2.6, 2.77], "N": [2.33]}, "next_atom_beyond_those_A": 2.87, "Voronoi_volume_A3": 12.4, "from_the_nearest_Ru_site_A": 1.25, "Bader_charge_e": 0.1}, "host_atoms_well_off_their_sites": 3, "over_the_lowest_form_eV": {"r²SCAN": 0.54}}, {"form": "E", "Ru_atom_farthest_off_a_site": {"height_A": -0.21, "neighbours_A": {"N": [1.9], "Ru": [2.15, 2.18, 2.23]}, "next_atom_beyond_those_A": 2.54, "Voronoi_volume_A3": 12.2, "from_the_nearest_Ru_site_A": 1.5, "Bader_charge_e": 0.25}, "host_atoms_well_off_their_sites": 1, "over_the_lowest_form_eV": {"r²SCAN": 0.73}}], "formation_energy_eV": {"r²SCAN": 5.24, "PBEsol": 5.6, "RPBE": 4.99}, "main_hops": [{"hop": 1, "between_forms": ["B", "D"], "atoms_that_move_A": [["Ru", 0.7]], "Ru_at_the_top": {"height_A": -0.6, "neighbours_A": {"N": [2.24, 2.33], "Ru": [2.29, 2.35, 2.44], "Al": [2.47]}, "next_atom_beyond_those_A": 2.72, "Voronoi_volume_A3": 12.5, "Bader_charge_e": 0.2}, "top": "Its higher end, as no barrier was found between the two.", "top_over_its_two_ends_eV": {"r²SCAN": [0.38, 0.0]}, "top_over_the_lowest_form_eV": {"r²SCAN": 0.54}}, {"hop": 2, "between_forms": ["B", "D"], "atoms_that_move_A": [["Ru", 1.44], ["Ru", 1.18], ["Ru", 1.16]], "Ru_at_the_top": {"height_A": -1.06, "neighbours_A": {"Ru": [2.24, 2.27, 2.29, 2.55, 2.6, 2.77], "N": [2.33]}, "next_atom_beyond_those_A": 2.87, "Voronoi_volume_A3": 12.4, "Bader_charge_e": 0.1}, "top": "Its higher end, as no barrier was found between the two.", "top_over_its_two_ends_eV": {"r²SCAN": [0.38, 0.0]}, "top_over_the_lowest_form_eV": {"r²SCAN": 0.54}}], "lowest_route_along_[2-1-10]": {"hops_in_a_repeat": 2, "repeat_A": {"[2-1-10]": 2.7, "[01-10]": 4.68}, "highest_hop": 2, "migration_barrier_eV": {"r²SCAN": 0.54, "PBEsol": 0.67, "RPBE": 0.54}}, "lowest_route_along_[01-10]": {"hops_in_a_repeat": 2, "repeat_A": {"[2-1-10]": 2.7, "[01-10]": 4.68}, "highest_hop": 2, "migration_barrier_eV": {"r²SCAN": 0.54, "PBEsol": 0.67, "RPBE": 0.54}}}], "result": {"in the perfect crystal": {"carried_in_r²SCAN_by": "the Ru vacancy", "activation_energy_eV": {"r²SCAN": 5.27, "PBEsol": 5.57, "RPBE": 4.91}}, "along [2-1-10]": {"carried_in_r²SCAN_by": "the Ru vacancy", "activation_energy_eV": {"r²SCAN": 2.91, "PBEsol": 3.17, "RPBE": 2.7}}, "along [01-10]": {"carried_in_r²SCAN_by": "the Ru vacancy", "activation_energy_eV": {"r²SCAN": 2.91, "PBEsol": 3.17, "RPBE": 2.7}}, "easiest_direction_less_the_perfect_crystal_eV": {"r²SCAN": -2.36, "PBEsol": -2.4, "RPBE": -2.21}, "agreement": "The methods agree on the sign. In r²SCAN, PBEsol and RPBE the activation energy is lower along the interface. They span 0.19 eV, or 8% of the largest.", "log10_rates": {"about": "The common logarithm of (kT/h) exp(−E/kT), per second, with that activation energy as E. The prefactor is assumed, and entropies and correlation are left out, so it may be off by a few powers of ten.", "at_100_C": {"easiest direction": {"r²SCAN": -26.4, "PBEsol": -29.9, "RPBE": -23.6, "spread": 6.3}, "perfect crystal": {"r²SCAN": -58.3, "PBEsol": -62.3, "RPBE": -53.4, "spread": 8.9}}, "at_400_C": {"easiest direction": {"r²SCAN": -8.6, "PBEsol": -10.6, "RPBE": -7.1, "spread": 3.5}, "perfect crystal": {"r²SCAN": -26.3, "PBEsol": -28.6, "RPBE": -23.6, "spread": 5.0}}}}, "structures": {"of": "the Ru vacancy, at the interface, relaxed in r²SCAN", "cell_A": [[8.1129, 4.684, 0.0], [-8.1129, 4.684, 0.0], [0.0, 0.0, 25.2926]], "interface_at_z_A": 12.65, "symbols": "N N N Al Al Al N N N Al Al Al N N N Al Al Al Ru Ru Ru Ru Ru Ru Ru Ru Ru Ru Ru Ru N N N Al Al Al N N N Al Al Al N N N Al Al Al N N N Al Al Al N N N Al Al Al N N N Al Al Al N N N Al Al Al N N N Al Al Al N N N Al Al Al Ru Ru Ru Ru Ru Ru Ru Ru Ru Ru Ru Ru Ru Ru Ru Ru Ru Ru Ru Ru Ru Ru Ru Ru Ru Ru Ru Ru Ru Ru Ru Ru Ru Ru Ru Ru Ru Ru Ru Ru Ru Ru Ru Ru Ru Ru Ru Ru Ru Ru Ru Ru Ru Ru Ru Ru Ru Ru Ru Ru Ru Ru Ru Ru Ru Ru Ru Ru Ru Ru Ru", "lowest_form_A": [[3.61, 0.01, 21.11], [-1.79, 3.13, 21.11], [0.91, 1.56, 21.11], [2.7, 1.58, 21.74], [2.7, 4.67, 21.74], [0.03, 3.13, 21.74], [0.9, 4.7, 21.11], [-4.49, 7.81, 21.11], [-1.8, 6.24, 21.11], [-0.0, 6.27, 21.74], [-0.0, 9.36, 21.74], [-2.68, 7.81, 21.74], [6.31, 4.7, 21.11], [0.92, 7.81, 21.11], [3.61, 6.24, 21.11], [5.41, 6.27, 21.74], [5.41, 9.36, 21.74], [2.73, 7.81, 21.74], [0.45, 0.8, 24.23], [-0.9, 3.12, 24.23], [1.81, 3.13, 24.2], [3.17, 0.78, 24.23], [-2.25, 5.48, 24.23], [-3.6, 7.8, 24.23], [-0.89, 7.81, 24.2], [0.47, 5.47, 24.23], [3.16, 5.48, 24.23], [1.8, 7.8, 24.23], [4.51, 7.81, 24.2], [5.88, 5.47, 24.23], [2.73, 1.55, 13.66], [0.01, 0.02, 13.68], [-0.02, 3.12, 13.66], [3.61, 0.0, 14.23], [-1.8, 3.13, 14.23], [0.92, 1.59, 14.21], [3.62, 0.0, 16.14], [-1.8, 3.13, 16.14], [0.91, 1.57, 16.13], [2.71, 1.57, 16.71], [0.01, 0.01, 16.72], [0.01, 3.13, 16.71], [2.71, 1.57, 18.62], [0.01, 0.01, 18.62], [0.01, 3.13, 18.62], [3.61, 0.01, 19.2], [-1.79, 3.13, 19.2], [0.91, 1.56, 19.2], [0.02, 6.24, 13.68], [-2.69, 4.71, 13.67], [-2.72, 7.81, 13.68], [0.92, 4.67, 14.21], [-4.52, 7.81, 14.21], [-1.79, 6.25, 14.24], [0.91, 4.68, 16.13], [-4.51, 7.81, 16.13], [-1.79, 6.25, 16.14], [0.01, 6.25, 16.72], [-2.7, 4.69, 16.72], [-2.7, 7.81, 16.72], [0.01, 6.25, 18.62], [-2.7, 4.69, 18.62], [-2.7, 7.81, 18.62], [0.91, 4.69, 19.2], [-4.5, 7.81, 19.2], [-1.8, 6.25, 19.2], [5.43, 6.24, 13.68], [2.72, 4.71, 13.66], [2.69, 7.81, 13.67], [6.32, 4.68, 14.24], [0.9, 7.81, 14.24], [3.62, 6.25, 14.23], [6.32, 4.68, 16.14], [0.9, 7.81, 16.14], [3.62, 6.26, 16.14], [5.42, 6.25, 16.72], [2.71, 4.69, 16.71], [2.71, 7.81, 16.72], [5.42, 6.25, 18.62], [2.71, 4.69, 18.62], [2.71, 7.81, 18.62], [6.32, 4.69, 19.2], [0.91, 7.81, 19.2], [3.61, 6.25, 19.2], [-0.89, 1.57, 1.03], [-2.26, 3.93, 1.02], [0.45, 3.89, 1.02], [1.83, 1.57, 1.02], [0.47, 0.8, 3.14], [-0.9, 3.13, 3.14], [1.81, 3.13, 3.16], [3.17, 0.78, 3.14], [-0.89, 1.57, 5.3], [-2.25, 3.91, 5.28], [0.46, 3.91, 5.28], [1.81, 1.56, 5.28], [0.46, 0.78, 7.43], [-0.88, 3.13, 7.43], [1.81, 3.13, 7.44], [3.16, 0.8, 7.43], [-0.88, 1.58, 9.57], [-2.22, 3.89, 9.55], [0.51, 3.93, 9.55], [1.78, 1.6, 9.55], [0.37, 0.65, 11.62], [-0.63, 3.14, 11.61], [3.03, 1.01, 11.61], [-3.6, 6.25, 1.03], [-4.97, 8.61, 1.02], [-2.25, 8.57, 1.02], [-0.87, 6.26, 1.02], [-2.24, 5.48, 3.14], [-3.61, 7.81, 3.14], [-0.89, 7.81, 3.14], [0.46, 5.46, 3.14], [-3.6, 6.25, 5.3], [-4.95, 8.6, 5.28], [-2.24, 8.6, 5.28], [-0.9, 6.25, 5.28], [-2.25, 5.46, 7.44], [-3.59, 7.81, 7.42], [-0.89, 7.81, 7.44], [0.46, 5.48, 7.43], [-3.61, 6.26, 9.57], [-4.96, 8.55, 9.55], [-2.24, 8.63, 9.55], [-0.93, 6.24, 9.55], [-2.32, 5.33, 11.61], [-3.43, 7.81, 11.62], [-0.89, 7.82, 11.55], [0.38, 5.62, 11.62], [1.81, 6.25, 1.03], [0.44, 8.61, 1.02], [3.15, 8.57, 1.02], [4.54, 6.26, 1.02], [3.17, 5.48, 3.14], [1.8, 7.81, 3.14], [4.52, 7.81, 3.14], [5.87, 5.47, 3.14], [1.81, 6.25, 5.3], [0.46, 8.59, 5.28], [3.16, 8.59, 5.28], [4.51, 6.25, 5.28], [3.16, 5.46, 7.43], [1.82, 7.81, 7.44], [4.52, 7.81, 7.44], [5.87, 5.48, 7.44], [1.81, 6.24, 9.57], [0.49, 8.57, 9.55], [3.17, 8.63, 9.55], [4.49, 6.24, 9.55], [3.04, 5.24, 11.61], [1.97, 7.82, 11.61], [4.52, 7.82, 11.56], [5.79, 5.61, 11.61]], "top_of_the_easiest_route_A": [[3.61, 0.01, 21.11], [-1.79, 3.13, 21.11], [0.91, 1.56, 21.11], [2.7, 1.58, 21.74], [2.7, 4.67, 21.74], [0.03, 3.13, 21.74], [0.9, 4.7, 21.11], [-4.49, 7.81, 21.11], [-1.8, 6.24, 21.11], [-0.0, 6.27, 21.74], [-0.0, 9.36, 21.74], [-2.68, 7.81, 21.74], [6.31, 4.7, 21.11], [0.92, 7.81, 21.11], [3.61, 6.24, 21.11], [5.41, 6.27, 21.74], [5.41, 9.36, 21.74], [2.73, 7.81, 21.74], [0.45, 0.8, 24.23], [-0.9, 3.12, 24.23], [1.81, 3.13, 24.2], [3.17, 0.78, 24.23], [-2.25, 5.48, 24.23], [-3.6, 7.8, 24.23], [-0.89, 7.81, 24.2], [0.47, 5.47, 24.23], [3.16, 5.48, 24.23], [1.8, 7.8, 24.23], [4.51, 7.81, 24.2], [5.88, 5.47, 24.23], [2.69, 1.32, 13.71], [-0.08, -0.29, 13.69], [-0.02, 2.84, 13.72], [3.59, -0.22, 14.22], [-1.81, 2.91, 14.19], [0.88, 1.27, 14.22], [3.6, -0.17, 16.13], [-1.83, 2.98, 16.12], [0.88, 1.37, 16.14], [2.68, 1.4, 16.72], [-0.02, -0.16, 16.73], [-0.02, 2.95, 16.71], [2.7, 1.48, 18.62], [-0.01, -0.09, 18.63], [-0.01, 3.03, 18.62], [3.6, -0.07, 19.21], [-1.8, 3.05, 19.21], [0.89, 1.48, 19.21], [-0.02, 5.98, 13.72], [-2.72, 4.47, 13.56], [-2.77, 7.6, 13.69], [0.86, 4.42, 14.25], [-4.55, 7.59, 14.24], [-1.83, 6.05, 14.23], [0.88, 4.51, 16.15], [-4.54, 7.66, 16.14], [-1.83, 6.09, 16.13], [-0.02, 6.08, 16.72], [-2.72, 4.53, 16.73], [-2.73, 7.66, 16.73], [-0.01, 6.16, 18.62], [-2.71, 4.6, 18.62], [-2.72, 7.72, 18.63], [0.89, 4.61, 19.21], [-4.51, 7.73, 19.21], [-1.81, 6.17, 19.21], [5.39, 6.03, 13.72], [2.65, 4.46, 13.64], [2.65, 7.6, 13.68], [6.26, 4.47, 14.26], [0.85, 7.56, 14.25], [3.57, 6.04, 14.24], [6.28, 4.53, 16.16], [0.88, 7.64, 16.16], [3.58, 6.09, 16.13], [5.39, 6.11, 16.71], [2.68, 4.53, 16.73], [2.68, 7.66, 16.72], [5.4, 6.17, 18.62], [2.69, 4.6, 18.63], [2.7, 7.72, 18.62], [6.3, 4.61, 19.2], [0.9, 7.73, 19.21], [3.6, 6.17, 19.21], [-0.88, 1.61, 1.02], [-2.25, 3.97, 1.01], [0.46, 3.93, 1.02], [1.84, 1.61, 1.02], [0.48, 0.88, 3.15], [-0.88, 3.21, 3.15], [1.82, 3.21, 3.14], [3.18, 0.86, 3.14], [-0.87, 1.69, 5.28], [-2.22, 4.04, 5.28], [0.49, 4.04, 5.3], [1.84, 1.71, 5.3], [0.49, 0.96, 7.42], [-0.85, 3.3, 7.43], [1.84, 3.31, 7.44], [3.19, 0.96, 7.42], [-0.88, 1.75, 9.48], [-2.15, 4.1, 9.52], [0.48, 4.1, 9.65], [1.77, 1.82, 9.59], [0.07, 2.33, 11.67], [2.12, 3.56, 11.7], [3.01, 1.12, 11.64], [-3.59, 6.29, 1.02], [-4.96, 8.65, 1.02], [-2.25, 8.61, 1.02], [-0.86, 6.3, 1.02], [-2.22, 5.56, 3.14], [-3.59, 7.89, 3.14], [-0.88, 7.9, 3.14], [0.47, 5.54, 3.14], [-3.57, 6.38, 5.28], [-4.92, 8.72, 5.28], [-2.22, 8.71, 5.28], [-0.87, 6.38, 5.29], [-2.22, 5.65, 7.44], [-3.54, 7.98, 7.44], [-0.86, 7.99, 7.44], [0.48, 5.64, 7.45], [-3.58, 6.46, 9.55], [-4.84, 8.8, 9.55], [-2.16, 8.85, 9.55], [-0.87, 6.5, 9.58], [-2.24, 5.6, 11.56], [-3.3, 7.94, 11.63], [-0.57, 8.51, 11.66], [0.36, 5.82, 11.66], [1.82, 6.29, 1.02], [0.45, 8.65, 1.01], [3.16, 8.61, 1.02], [4.54, 6.3, 1.02], [3.18, 5.56, 3.14], [1.82, 7.9, 3.13], [4.53, 7.9, 3.14], [5.89, 5.54, 3.13], [1.83, 6.37, 5.28], [0.49, 8.72, 5.27], [3.18, 8.72, 5.28], [4.53, 6.38, 5.28], [3.19, 5.65, 7.44], [1.86, 7.98, 7.41], [4.55, 8.0, 7.42], [5.87, 5.62, 7.35], [1.81, 6.45, 9.55], [0.55, 8.83, 9.51], [3.19, 8.83, 9.56], [4.57, 6.5, 9.54], [3.22, 5.73, 11.52], [1.99, 7.96, 11.62], [4.64, 8.15, 11.57], [5.8, 5.77, 11.64]]}, "notes_on_the_results": {"doubts": ["For the Ru vacancy, at the interface: at its highest point in either direction the two sides have sheared by 0.4 Å, which one defect couldn't do to a wide interface, so that barrier may depend on the cell's width."]}, "run_times": ["search for forms and paths on the learned potential PET-MAD, 3 runs (97 to 157 atoms): 35 to 4,924 s each on 16 vCPUs (AMD EPYC, Intel Xeon).", "r²SCAN relaxations of forms, paths and saddles in the DFT code, 36 runs (95 to 157 atoms): 201 to 7,028 s each on 8 vCPUs (AMD EPYC, AMD EPYC 9755, Intel Xeon).", "search for forms and paths on the learned potential PET-MAD, 24 runs (95 to 157 atoms): 2 to 2,826 s each on 8 vCPUs (AMD EPYC, Intel Xeon).", "r²SCAN single point, with a search for lower electronic states, in the DFT code, 7 runs (155 to 156 atoms): 48 to 71 s each on one H200.", "PBEsol stresses of the perfect crystal, for its lattice, in the DFT code (2 atoms): 13 s on 16 vCPUs (AMD EPYC).", "PBEsol single point, with a search for lower electronic states, in the DFT code, 3 runs (155 to 156 atoms): 24 to 26 s each on one H200.", "RPBE stresses of the perfect crystal, for its lattice, in the DFT code (2 atoms): 13 s on 16 vCPUs (AMD EPYC).", "RPBE single point, with a search for lower electronic states, in the DFT code, 3 runs (155 to 156 atoms): 26 to 33 s each on one H200.", "r²SCAN single point, with a search for lower electronic states, in the DFT code, 7 runs (157 atoms): 1,080 to 1,792 s each on 16 vCPUs (AMD EPYC 9755, Intel Xeon 6975P-C).", "PBEsol single point, with a search for lower electronic states, in the DFT code, 3 runs (157 atoms): 719 to 1,608 s each on 16 vCPUs (AMD EPYC 9755, Intel Xeon).", "RPBE single point, with a search for lower electronic states, in the DFT code, 3 runs (157 atoms): 617 to 832 s each on 16 vCPUs (AMD EPYC 9755, Intel Xeon).", "r²SCAN single point, with a search for lower electronic states, in the DFT code, 6 runs (95 to 97 atoms): 584 to 908 s each on 8 vCPUs (AMD EPYC, Intel Xeon).", "PBEsol single point, with a search for lower electronic states, in the DFT code, 4 runs (95 to 97 atoms): 355 to 744 s each on 8 vCPUs (AMD EPYC, Intel Xeon).", "RPBE single point, with a search for lower electronic states, in the DFT code, 4 runs (95 to 97 atoms): 338 to 763 s each on 8 vCPUs (AMD EPYC, Intel Xeon)."]}